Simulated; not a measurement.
{"property": "binding of a point defect to a dislocation", "host": "Ta", "host_structure": "bcc", "dislocation": "⟨100⟩ edge dislocation", "burgers_vector": "⟨100⟩, 3.28 Å long", "line": "⟨011⟩", "glide_plane": "{011}", "defect": "Cr in place of Ta", "series": ["Substitutes for Ta, and its vacancy, at the ⟨100⟩ edge dislocation in Ta, by defect", "Cr in place of Ta at the dislocations of Ta, by dislocation", "Substitutional Cr at the ⟨100⟩ edge dislocation in bcc elements, by host"], "definition": "The defect's energy in the perfect crystal less that at its best place found at the core, each over the same cell without it, so that a positive value means attraction. The defect is defined by the atoms added and removed, and may take any shape.", "cell": "A periodic cell of 408 atoms, 9.3 Å long along the line, has two straight dislocations of opposite sign. Each lies 19 Å from the nearest other, and the cell was strained to cancel its mean normal stresses across the line, which leaves shear stresses of up to 0.1 GPa. One dislocation takes the defect.", "method": "Plane-wave PAW DFT in our DFT code, at 0 K, with no vibrations or spin–orbit coupling. Every run has a cutoff of 330 eV (the middle of its fade, and below the program's default for many elements), with our DFT code's larger frozen core for Ta, and Gaussian smearing of 0.25 eV. PBEsol relaxed the structures, at its own lattice. The values in r²SCAN and RPBE are single points on those, scaled to each one's own volume. Each supercell's energy follows our DFT code's search for lower electronic states, magnetic ones included. The reference is a perfect supercell of 252 atoms with the same length along the line. Forces are under 0.02 eV/Å, with the atoms over 11 Å across the line from the defect held, on a 1×1×2 k-mesh that is shifted by a quarter step. Half-shifted meshes of 2×2×7 and 3×3×7 in the two cells, run from the same moments with no new search, change PBEsol's binding by +0.00 eV, which is added to each method's value. They also decide between places within 0.08 eV.", "search": "At the core the learned potential PET-OMat made 47 relaxations, from unlike sites and from random leaps. DFT relaxed 4 structures: the lowest of those and some sites picked for their strain or bonding. The perfect crystal was searched likewise, with 1 in DFT.", "known_errors": "This kind of calculation narrowly missed its check against measurements. r²SCAN gave 9 of 13 bindings within a factor of 1.5 (median error 18%), while H in Al, N in Fe, O in Ta and Ag in Al were 36 to 70% too weak. Differences between like cases had 13 of 16 signs right, but a median error of 53%, where 50% was allowed. That covers only the hosts Al, Fe, Ni, Cu, Ag, Ta and W. In a test with embedded-atom potentials, this cell bound a vacancy 25% more strongly in W and 1% more strongly in Fe than a cell over twice as wide. In 5 DFT repeats, a line at least half as long again changed the binding by 0.015 eV (3%) on average. In 11 random cases, a search twice as wide and from another seed changed none by over 0.03 eV (3%). On nine bindings in Al, Cu, Mo and W, eight of them in smaller cells, r²SCAN in VASP differed by 0.012 eV (2%) on average, and by at most 0.035 eV (9%). On 27 in Al, Nb and Ta it differed by 0.029 eV (4%) on average, and most for Fe, whose moments differed too: by 0.12 eV (14%) in Ta, and by 0.23 eV in Nb, where our DFT code found no binding. In 58 tests of r²SCAN, PBEsol and RPBE on small cells, these settings gave forces within 0.5% of those at 600 eV with the default cores.", "binding_energy_eV": {"PBEsol": 1.28, "r²SCAN": 1.24, "RPBE": 1.17}, "agreement": "All find attraction. They span 0.11 eV, or 9% of their mean size.", "by_place": {"about": "PBEsol's binding at each unlike place that it relaxed, on the relaxations' mesh, plus the finer meshes' change of the best place's binding. So the other rows can be 0.1 eV off.", "columns": ["x from the core's middle (Å)", "y", "the clean site's volume (% over the crystal's)", "nearest atoms", "binding (eV)"], "rows": [[0.4, -1.2, -9.6, "11 Ta at 2.52–3.12 Å", 1.28], [-1.2, -1.2, -3.0, "9 Ta at 2.45–2.91 Å", 1.16], [-13.6, -0.2, 0.0, "14 Ta at 2.74–3.30 Å", -0.01, "between the dislocations"], [1.2, 1.6, 23.6, "8 Ta at 2.50–3.06 Å", -0.32]]}, "structures_in_PBEsol": {"about": "Of the main states. Atoms are given in Å from the guest, with z along the line, and at the core y normal to {011}. The crystal's nearest neighbours are 2.84 Å apart. A Löwdin charge depends on its basis, and suits only a comparison of the two places.", "clean_core": {"atoms_unlike_the_crystal's_by_common_neighbour_analysis_in_4.64_ang_of_line": {"other": 10}}, "at_the_core": {"ang_from_the_core's_middle": 1.3, "side": "the extra half-plane's (compressed)", "clean_site's_Voronoi_volume_percent_over_the_crystal's": -9.6, "nearest_atoms": "11 Ta at 2.52–3.12 Å", "ang_off_its_site": 0.12, "host_atoms_that_moved_over_0.3_bonds": 0, "Lowdin_charge_e": 0.3, "moment_added_to_the_cell_muB": 0.0, "atoms": ["Cr 0.00 0.00 0.00", "Ta 1.54 -1.99 0.00", "Ta -1.55 -1.99 0.00", "Ta 0.07 2.54 0.00", "Ta -1.35 0.36 -2.21", "Ta -1.34 0.36 2.22", "Ta 1.34 0.40 -2.23", "Ta 1.35 0.40 2.23", "Ta -2.81 0.63 0.00", "Ta 2.82 0.61 0.00", "Ta 0.00 -2.09 2.32", "Ta 0.00 -2.09 -2.32"]}, "in_the_perfect_crystal": {"nearest_atoms": "14 Ta at 2.75–3.30 Å", "ang_off_its_site": 0.0, "host_atoms_that_moved_over_0.3_bonds": 0, "Lowdin_charge_e": 0.34, "moment_added_to_the_cell_muB": 0.0, "atoms": ["Cr 0.00 0.00 0.00", "Ta 1.59 2.24 0.00", "Ta -1.59 2.24 0.00", "Ta -1.59 -2.24 0.00", "Ta 1.59 -2.24 0.00", "Ta 1.59 0.00 2.25", "Ta -1.59 0.00 -2.25", "Ta 1.59 0.00 -2.25", "Ta -1.59 0.00 2.25", "Ta 3.29 0.00 0.00", "Ta -3.29 0.00 0.00", "Ta 0.00 2.33 2.33", "Ta 0.00 -2.33 -2.33", "Ta 0.00 2.33 -2.33", "Ta 0.00 -2.33 2.33"]}}, "run_times": ["PBEsol relaxation of the host alone in the dipole's cell, with a search for lower electronic states, in our DFT code (408 atoms): 94 s on one H100.", "a search of a defect's sites and shapes, with the learned potential PET-OMat, 2 runs (252 to 408 atoms): 86 to 138 s each on 16 vCPUs (AMD EPYC, Intel Xeon).", "PBEsol relaxation of the defect in the dipole's cell, with a search for lower electronic states, in our DFT code, 4 runs (408 atoms): 84 to 103 s each on one H100.", "PBEsol single point of the host alone in the dipole's cell, on a finer mesh, in our DFT code (408 atoms): 31 s on one H100.", "PBEsol single point of the defect in the dipole's cell, on a finer mesh, in our DFT code (408 atoms): 32 s on one H100.", "r²SCAN single point of the defect in the dipole's cell, with a search for lower electronic states, in our DFT code (408 atoms): 131 s on one H100.", "r²SCAN single point of the host alone in the dipole's cell, with a search for lower electronic states, in our DFT code (408 atoms): 131 s on one H100.", "RPBE single point of the defect in the dipole's cell, with a search for lower electronic states, in our DFT code (408 atoms): 59 s on one H100.", "RPBE single point of the host alone in the dipole's cell, with a search for lower electronic states, in our DFT code (408 atoms): 87 s on one H100.", "PBEsol relaxation of the host alone in the perfect supercell, with a search for lower electronic states, in our DFT code (252 atoms): 33 s on one H100.", "PBEsol relaxation of the defect in the perfect supercell, with a search for lower electronic states, in our DFT code (252 atoms): 35 s on one H100.", "PBEsol single point of the host alone in the perfect supercell, on a finer mesh, in our DFT code (252 atoms): 27 s on one H100.", "PBEsol single point of the defect in the perfect supercell, on a finer mesh, in our DFT code (252 atoms): 26 s on one H100.", "r²SCAN single point of the defect in the perfect supercell, with a search for lower electronic states, in our DFT code (252 atoms): 49 s on one H100.", "r²SCAN single point of the host alone in the perfect supercell, with a search for lower electronic states, in our DFT code (252 atoms): 57 s on one H100.", "RPBE single point of the defect in the perfect supercell, with a search for lower electronic states, in our DFT code (252 atoms): 28 s on one H100.", "RPBE single point of the host alone in the perfect supercell, with a search for lower electronic states, in our DFT code (252 atoms): 38 s on one H100."]}